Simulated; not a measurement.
{"series": "Adsorption of AlMe3 on amorphous HfO₂, beyond DFT", "what_changes": "how the surface is ended", "about": "These values are gathered from the members' own records, and the series may have further members that aren't given here. A pair of members is compared in the methods that have both. The methods disagree on it if two put it in opposite orders, each by more than any stated margin, and it's otherwise too close to tell if one is within that margin. Signs are counted likewise. A percentage is null where the mean size is within the margin. Agreement between methods doesn't show that they're right.", "quantities": [{"quantity": "adsorption energy, in eV", "methods_and_checks": ["Plane-wave PAW DFT, with one adsorbate in a periodic slab's cell. A learned potential proposed the poses, r²SCAN+rVV10 relaxed the best, and the other functionals took its lowest structure, which they relaxed again on metals and left as it was elsewhere, so another form may be lower in them. Each value is for the lowest structure found in which the adsorbate stays whole, counted from the clean slab and the free adsorbate, and is negative for binding. A member that reacted in every start, or in effect in its lowest structure, is missing. Reactions weren't searched for and no barrier was calculated, so a member with no remark on a lower product may be only metastable too. Members can also differ in their cell, as each one's coverage shows, and unlike surfaces in their slab's thickness and in how fully they're ended. The methods beyond DFT are single points on r²SCAN+rVV10's structures. The RPA takes the whole slab and PBEsol's orbitals, and rSE adds renormalised single excitations. A CCSD(T)-corrected value is RPA+rSE's on the slab, or failing that r²SCAN+rVV10's, plus CCSD(T)'s difference from it on a capped cluster."], "members": [{"member": "amorphous HfO₂ with 6.7 F per nm²", "note": "0.8 per nm²; Al bonded to the surface's O at 1.89 Å, reaching below the outermost atoms; counted from a metastable form of the clean slab; counted from the monomer, though its vapour can be largely dimers; in r²SCAN+rVV10 its class is unchecked against measurements; in RPA+rSE its class is unchecked against measurements", "RPA+rSE": -1.67, "RPA": -1.4, "r²SCAN+rVV10": -1.74, "rev-vdW-DF2": -1.38, "RPBE-D3": -1.36, "HSE06-D3": -1.84, "ωB97M-V": -1.76}, {"member": "amorphous HfO₂ with 6.7 OH per nm²", "note": "0.8 per nm²; Al bonded to the surface's O at 1.81 Å, with 1 Hf–O bond of the slab opened; counted from the monomer, though its vapour can be largely dimers; in r²SCAN+rVV10 its class is unchecked against measurements; in RPA+rSE its class is unchecked against measurements", "RPA+rSE": -1.64, "RPA": -1.46, "r²SCAN+rVV10": -1.72, "rev-vdW-DF2": -1.45, "RPBE-D3": -1.35, "HSE06-D3": -1.69, "ωB97M-V": -1.65}], "agreement": {"margin": 0.05, "all methods": {"on_each_member's_sign": {"agree": 2, "disagree": 0}, "on_each_pair's_order": {"agree": 0, "disagree": 1}}, "RPA against RPA+rSE": {"on_each_member's_sign": {"agree": 2, "disagree": 0}, "on_each_pair's_order": {"agree": 0, "disagree": 0, "too_close_to_tell": 1}, "mean_difference": 0.225, "mean_absolute_difference_as_percent_of_the_mean_size": 13.6, "mean_absolute_difference_in_changes_between_members_as_percent_of_their_mean_size": null}, "r²SCAN+rVV10 against RPA+rSE": {"on_each_member's_sign": {"agree": 2, "disagree": 0}, "on_each_pair's_order": {"agree": 0, "disagree": 0, "too_close_to_tell": 1}, "mean_difference": -0.075, "mean_absolute_difference_as_percent_of_the_mean_size": 4.5, "mean_absolute_difference_in_changes_between_members_as_percent_of_their_mean_size": null}, "rev-vdW-DF2 against RPA+rSE": {"on_each_member's_sign": {"agree": 2, "disagree": 0}, "on_each_pair's_order": {"agree": 0, "disagree": 0, "too_close_to_tell": 1}, "mean_difference": 0.24, "mean_absolute_difference_as_percent_of_the_mean_size": 14.5, "mean_absolute_difference_in_changes_between_members_as_percent_of_their_mean_size": null}, "RPBE-D3 against RPA+rSE": {"on_each_member's_sign": {"agree": 2, "disagree": 0}, "on_each_pair's_order": {"agree": 0, "disagree": 0, "too_close_to_tell": 1}, "mean_difference": 0.3, "mean_absolute_difference_as_percent_of_the_mean_size": 18.1, "mean_absolute_difference_in_changes_between_members_as_percent_of_their_mean_size": null}, "HSE06-D3 against RPA+rSE": {"on_each_member's_sign": {"agree": 2, "disagree": 0}, "on_each_pair's_order": {"agree": 0, "disagree": 0, "too_close_to_tell": 1}, "mean_difference": -0.11, "mean_absolute_difference_as_percent_of_the_mean_size": 6.6, "mean_absolute_difference_in_changes_between_members_as_percent_of_their_mean_size": null}, "ωB97M-V against RPA+rSE": {"on_each_member's_sign": {"agree": 2, "disagree": 0}, "on_each_pair's_order": {"agree": 0, "disagree": 0, "too_close_to_tell": 1}, "mean_difference": -0.05, "mean_absolute_difference_as_percent_of_the_mean_size": 3.0, "mean_absolute_difference_in_changes_between_members_as_percent_of_their_mean_size": null}}}]}